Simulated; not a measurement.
{"material": "Pnma BeAl₂O₄(100) on P2₁/c Pb₂O₃(10-1)", "family": "junctions of semiconductors and insulators", "design": {"substrate": "Pb2O3", "film": "BeAl2O4", "fit": 1}, "method": "One abrupt interface between two stoichiometric slabs in vacuum, at 0 K, with the film strained to the substrate. Indices are on the axes of each space group's standard setting. Each crystal was relaxed beforehand in r²SCAN+rVV10 in VASP. The learned potential PET-MAD ranked its faces and endings, and with D3 chose the arrangement, and but for magnetic metals and some other magnets set the film's thinning and inner displacements and each slab's far face, which DFT holds as they are. r²SCAN+rVV10 in our DFT code (PAW, 480 eV, dipole correction) relaxed up to 6 Å on each side of the interface, and the same atoms of each slab alone, for up to three pairs of endings. The values are those of the pair with the highest work of separation less the cost of its two cuts, which is the potential's less what the bare slabs gain in DFT. Band edges are those of the unstrained bulk crystals in HSE06, plus any spin–orbit shift from r²SCAN in VASP, lined up by the atoms' potentials in each slab's middle, and followed to the interface along any field there.", "check_against_measurements": {"summary": "The valence offsets were compared with published measurements on 103 pairs, whatever face was measured, and the conduction offsets on 40, many of them derived from measured gaps. They were 0.91 and 0.93 eV off (root mean square). Half of the valence offsets were within 0.38 eV, but 19 missed by over 1 eV, and the worst by 3.9 eV. Sorted afterwards, those with a face that is said to be made neutral by a partly filled plane, or with a warning of a field, did no better than predicting no change, and those with a gap of over 6 eV were about 1.2 eV off. The work and the dipole are unchecked. About a fifth of the library was added after this comparison: most of its magnets, ordered alloys and semimetals, every crystal of over 24 atoms, and those with Pr, Nd or a noble gas.", "properties": {"valence offset": {"bar": "missed, with a mean error in a change of 0.92 eV, against a bar of 0.35 and 1.76 for predicting no change", "least_change_taken_as_resolved": "0.95 eV"}, "conduction offset": {"bar": "missed, with a mean error in a change of 0.70 eV, against a bar of 0.35 and 1.42 for predicting no change", "least_change_taken_as_resolved": "0.95 eV"}}}, "warnings": ["Only those faces of BeAl₂O₄ that have small cells were tried, so it may have one of lower energy.", "Nothing tests how far the two crystals would react in time, or whether this interface could be grown. Other faces, endings or oxygen contents can give very different values."], "substrate": {"formula": "Pb2O3", "space_group": "P2_1/c", "lattice_lengths_A": [7.562, 5.659, 7.824], "face": "(10-1)", "cells_in_the_ending": 1, "outer_planes_before_relaxing": "O, O₂ at 0.5 Å, Pb₂ at 1.1 Å, Pb₂ at 1.5 Å", "on_the_relaxed_bare_face": "each element's outermost atom lies at a depth of 0.0 Å for O and 0.9 Å for Pb", "hse06_gap_eV": 1.99, "r2scan_rvv10_gap_without_spin_orbit_coupling_eV": 1.41, "spin_orbit_coupling_included": true, "bare_ionisation_energy_eV": 6.59, "bare_electron_affinity_eV": 4.6}, "film": {"formula": "BeAl2O4", "space_group": "Pnma", "lattice_lengths_A": [9.377, 5.46, 4.415], "face": "(100)", "cells_in_the_ending": 1, "outer_planes_before_relaxing": "Al, O₂ at 0.6 Å, BeO₂ at 1.4 Å, Al₂ at 2.1 Å", "on_the_relaxed_bare_face": "each element's outermost atom lies at a depth of 0.0 Å for O, 0.1 Å for Al and 0.5 Å for Be", "note": "The lattice lengths are the unstrained crystal's, and the bare levels the strained film's.", "hse06_gap_eV": 8.41, "r2scan_rvv10_gap_without_spin_orbit_coupling_eV": 7.38, "spin_orbit_coupling_included": false, "bare_ionisation_energy_eV": 7.43, "bare_electron_affinity_eV": -0.97}, "fit": "2 cells of BeAl₂O₄(100) on 1 of Pb₂O₃(10-1), with [010] along [010], in 48.0 Å² and 182 atoms; the film is strained by +3.6% and −3.8% in the plane and +0.2% along its normal", "values": {"valence_offset_eV": -0.31, "conduction_offset_eV": 6.11, "work_of_separation_J_per_m2": 1.78, "shortest_distance_across_A": 1.78, "interface_dipole_eV": 0.53, "alignment": "straddling (type I), with the lower conduction edge in Pb₂O₃ and the higher valence edge in Pb₂O₃"}, "standard_errors": {}, "definitions": {"valence_offset_eV": "The film's valence edge less the substrate's.", "conduction_offset_eV": "The film's conduction edge less the substrate's.", "work_of_separation_J_per_m2": "The energy to part the interface into two relaxed slabs, with the film still strained.", "shortest_distance_across_A": "The shortest distance between an atom of the substrate and one of the film.", "interface_dipole_eV": "How far joining raises the film's levels against the substrate's, from where a common vacuum level puts them."}, "search": ["the learned potential PET-MAD, with D3's dispersion, relaxed 32 placings, and has a work of separation of 1.89 J/m² for this one", "Pb₂O₃ ends, before relaxing and in one cell of its face, in O, O₂ at 0.5 Å, Pb₂ at 1.1 Å, Pb₂ at 1.5 Å", "BeAl₂O₄ ends, before relaxing and in one cell of its face, in Al, O₂ at 0.6 Å, BeO₂ at 1.4 Å, Al₂ at 2.1 Å"], "other_endings": [], "bonding": "shortest distance across 1.78 Å (Al–O, the film's atom first); contacts within 1.17 times their covalent radii and 0.7 Å of both atoms' shortest: Al–O 4.2 per nm² at 1.78–1.81 Å, O–Pb 2.1 per nm² at 2.36 Å, Be–Pb 2.1 per nm² at 2.68 Å", "structure": {"cell_A": [[5.659, 0.0, 0.0], [0.0, 8.49, 0.0], [0.0, 0.0, 53.76]], "symbols": "O O O Pb Pb Pb Pb O O O O O O Pb Pb Pb Pb O O O O O O Pb Pb Pb Pb O O O O O O Pb Pb Pb Pb O O O O O O Pb Pb Pb Pb O O O O O O Pb Pb Pb Pb O O O O O O Pb Pb Pb Pb O O O Al O O Be O O Al Al O O Be O O Al Al O O Be O O Al Al O O Be O O Al Al O O Be O O Al Al O O Be O O Al Al O O Be O O Al Al O O Be O O Al Al O O Be O O Al Al O O Be O O Al Al O O Be O O Al Al O O Be O O Al Al O O Be O O Al Al O O Be O O Al Al O O Be O O Al Al O O Be O O Al", "substrate_atoms": 70, "positions_from_the_learned_potential_A": [[2.23, 5.74, 6.67], [4.98, 4.03, 6.9], [2.04, 2.29, 7.22], [4.13, 1.86, 7.62], [4.07, 5.79, 7.69], [1.28, 4.14, 7.79], [1.31, 7.99, 7.77], [3.53, 7.78, 8.29], [0.3, 6.04, 8.68], [3.04, 4.65, 9.19], [0.34, 3.17, 9.58], [3.41, 1.76, 9.94], [0.76, 0.1, 10.06], [4.25, 8.08, 10.64], [4.23, 3.64, 10.75], [1.45, 1.86, 11.01], [1.47, 5.86, 11.09], [4.93, 5.43, 11.6], [2.31, 3.71, 11.78], [5.28, 2.35, 12.2], [2.45, 0.83, 12.75], [5.14, 7.97, 13.17], [2.11, 6.28, 13.42], [4.3, 5.81, 13.87], [4.27, 1.36, 13.9], [1.39, 8.08, 14.26], [1.36, 3.63, 14.29], [3.55, 3.16, 14.74], [0.52, 1.46, 14.99], [3.21, 0.11, 15.41], [0.38, 7.08, 15.96], [3.35, 5.73, 16.38], [0.72, 4.04, 16.62], [4.19, 3.57, 17.08], [4.22, 7.61, 17.11], [1.44, 5.84, 17.47], [1.47, 1.39, 17.49], [4.94, 0.91, 17.95], [2.31, 7.71, 18.2], [5.28, 6.36, 18.61], [2.45, 4.84, 19.16], [5.14, 3.49, 19.58], [2.11, 1.8, 19.83], [4.3, 1.32, 20.29], [4.27, 5.36, 20.31], [1.39, 3.6, 20.67], [1.36, 7.64, 20.7], [3.55, 7.16, 21.16], [0.52, 5.47, 21.4], [3.21, 4.12, 21.82], [0.38, 2.6, 22.37], [3.35, 1.25, 22.79], [0.75, 8.09, 23.06], [4.21, 7.59, 23.43], [4.22, 3.1, 23.49], [1.45, 1.39, 23.91], [1.47, 5.32, 23.91], [4.92, 4.88, 24.41], [2.35, 3.22, 24.62], [5.28, 1.89, 25.06], [2.61, 0.31, 25.52], [5.27, 7.36, 25.96], [2.14, 5.68, 26.27], [4.36, 5.25, 26.6], [4.36, 0.82, 26.69], [1.54, 7.55, 26.93], [1.3, 2.93, 27.95], [3.68, 2.64, 27.78], [0.61, 0.8, 27.65], [3.39, 7.85, 28.02], [0.89, 0.39, 47.04], [2.39, 8.15, 47.09], [5.05, 8.15, 47.09], [3.72, 0.37, 46.58], [3.72, 1.84, 46.24], [0.89, 1.82, 46.13], [2.39, 2.8, 45.51], [5.06, 2.8, 45.51], [3.72, 8.14, 44.86], [0.89, 8.02, 44.73], [0.9, 1.03, 44.51], [2.19, 1.76, 43.94], [5.26, 1.76, 43.94], [3.72, 0.75, 43.39], [0.9, 7.14, 42.94], [2.41, 8.13, 42.34], [5.04, 8.12, 42.34], [3.73, 7.4, 41.69], [3.73, 1.63, 41.67], [0.9, 1.83, 41.45], [2.31, 0.73, 40.82], [5.14, 0.73, 40.81], [3.72, 8.13, 40.18], [0.89, 8.32, 39.96], [0.89, 2.55, 39.95], [2.21, 1.83, 39.29], [5.24, 1.83, 39.29], [3.72, 2.82, 38.68], [0.89, 0.69, 38.25], [2.41, 8.2, 37.65], [5.04, 8.19, 37.65], [3.71, 0.43, 36.99], [3.72, 1.95, 36.97], [0.89, 1.76, 36.75], [2.31, 2.85, 36.12], [5.14, 2.85, 36.12], [3.72, 8.19, 35.48], [0.89, 8.0, 35.27], [0.9, 1.03, 35.25], [2.21, 1.75, 34.59], [5.23, 1.76, 34.59], [3.72, 0.77, 33.97], [0.89, 7.11, 33.52], [2.42, 8.11, 33.01], [5.03, 8.11, 33.0], [3.72, 7.39, 32.36], [3.72, 1.63, 32.28], [0.91, 1.79, 32.12], [2.26, 0.68, 31.45], [5.2, 0.68, 31.44], [3.72, 8.18, 30.86], [0.91, 8.25, 30.71], [0.88, 2.5, 30.65], [2.22, 1.88, 29.93], [5.24, 1.84, 29.99], [3.78, 2.59, 29.59], [0.89, 4.64, 47.04], [2.39, 3.9, 47.09], [5.05, 3.9, 47.09], [3.72, 4.62, 46.58], [3.72, 6.08, 46.24], [0.89, 6.07, 46.13], [2.39, 7.04, 45.51], [5.06, 7.04, 45.51], [3.72, 3.9, 44.86], [0.89, 3.77, 44.73], [0.9, 5.28, 44.51], [2.19, 6.0, 43.94], [5.26, 6.0, 43.94], [3.72, 5.0, 43.39], [0.9, 2.9, 42.94], [2.41, 3.88, 42.34], [5.04, 3.88, 42.34], [3.73, 3.15, 41.69], [3.73, 5.87, 41.67], [0.9, 6.07, 41.45], [2.31, 4.98, 40.82], [5.14, 4.98, 40.81], [3.72, 3.88, 40.18], [0.89, 4.08, 39.96], [0.89, 6.8, 39.95], [2.21, 6.07, 39.29], [5.24, 6.08, 39.29], [3.72, 7.06, 38.68], [0.89, 4.94, 38.25], [2.41, 3.95, 37.65], [5.04, 3.95, 37.65], [3.71, 4.67, 36.99], [3.72, 6.2, 36.97], [0.89, 6.0, 36.75], [2.31, 7.1, 36.12], [5.14, 7.1, 36.12], [3.72, 3.95, 35.48], [0.89, 3.75, 35.27], [0.9, 5.28, 35.25], [2.21, 6.0, 34.59], [5.23, 6.0, 34.59], [3.73, 5.01, 33.94], [0.89, 2.91, 33.55], [2.42, 3.88, 32.95], [5.03, 3.88, 32.95], [3.72, 3.15, 32.33], [3.72, 5.87, 32.24], [0.88, 6.03, 32.03], [2.26, 4.96, 31.36], [5.17, 4.97, 31.34], [3.72, 3.92, 30.74], [0.88, 4.01, 30.62], [0.88, 6.77, 30.4], [2.24, 6.09, 29.84], [5.16, 6.13, 29.81], [3.68, 7.01, 29.56]], "relaxed_positions_A": [[2.23, 5.74, 6.67], [4.98, 4.03, 6.9], [2.04, 2.29, 7.22], [4.13, 1.86, 7.62], [4.07, 5.79, 7.69], [1.28, 4.14, 7.79], [1.31, 7.99, 7.77], [3.53, 7.78, 8.29], [0.3, 6.04, 8.68], [3.04, 4.65, 9.19], [0.34, 3.17, 9.58], [3.41, 1.76, 9.94], [0.76, 0.1, 10.06], [4.25, 8.08, 10.64], [4.23, 3.64, 10.75], [1.45, 1.86, 11.01], [1.47, 5.86, 11.09], [4.93, 5.43, 11.6], [2.31, 3.71, 11.78], [5.28, 2.35, 12.2], [2.45, 0.83, 12.75], [5.14, 7.97, 13.17], [2.11, 6.28, 13.42], [4.3, 5.81, 13.87], [4.27, 1.36, 13.9], [1.39, 8.08, 14.26], [1.36, 3.63, 14.29], [3.55, 3.16, 14.74], [0.52, 1.46, 14.99], [3.21, 0.11, 15.41], [0.38, 7.08, 15.96], [3.35, 5.73, 16.38], [0.72, 4.04, 16.62], [4.19, 3.57, 17.08], [4.22, 7.61, 17.11], [1.44, 5.84, 17.47], [1.47, 1.39, 17.49], [4.94, 0.91, 17.95], [2.31, 7.71, 18.2], [5.28, 6.36, 18.61], [2.45, 4.84, 19.16], [5.14, 3.49, 19.58], [2.11, 1.8, 19.83], [4.3, 1.32, 20.29], [4.27, 5.36, 20.31], [1.39, 3.6, 20.67], [1.36, 7.64, 20.7], [3.55, 7.16, 21.16], [0.52, 5.47, 21.4], [3.21, 4.12, 21.82], [0.38, 2.6, 22.37], [3.35, 1.25, 22.79], [0.74, 8.1, 23.04], [4.21, 7.59, 23.46], [4.21, 3.1, 23.5], [1.45, 1.38, 23.91], [1.46, 5.31, 23.96], [4.92, 4.85, 24.43], [2.33, 3.22, 24.61], [5.26, 1.85, 25.01], [2.61, 0.28, 25.49], [5.26, 7.36, 25.92], [2.12, 5.68, 26.27], [4.34, 5.27, 26.65], [4.35, 0.83, 26.69], [1.51, 7.55, 26.93], [1.24, 2.98, 28.03], [3.68, 2.64, 27.74], [0.62, 0.82, 27.6], [3.4, 7.82, 27.98], [0.9, 0.39, 47.0], [2.4, 8.15, 47.05], [5.06, 8.15, 47.05], [3.73, 0.37, 46.54], [3.73, 1.84, 46.2], [0.9, 1.82, 46.09], [2.4, 2.8, 45.48], [5.06, 2.8, 45.48], [3.73, 8.14, 44.83], [0.9, 8.02, 44.69], [0.9, 1.03, 44.48], [2.2, 1.76, 43.91], [5.27, 1.76, 43.9], [3.73, 0.75, 43.36], [0.9, 7.14, 42.91], [2.41, 8.13, 42.31], [5.05, 8.12, 42.31], [3.74, 7.4, 41.65], [3.73, 1.63, 41.63], [0.91, 1.83, 41.42], [2.32, 0.73, 40.78], [5.15, 0.73, 40.78], [3.73, 8.13, 40.15], [0.9, 8.32, 39.93], [0.89, 2.55, 39.91], [2.22, 1.83, 39.25], [5.25, 1.83, 39.25], [3.73, 2.82, 38.65], [0.9, 0.69, 38.22], [2.42, 8.2, 37.61], [5.05, 8.2, 37.61], [3.72, 0.43, 36.95], [3.73, 1.95, 36.94], [0.89, 1.76, 36.72], [2.32, 2.85, 36.08], [5.14, 2.85, 36.08], [3.73, 8.19, 35.45], [0.9, 8.0, 35.23], [0.91, 1.03, 35.21], [2.21, 1.75, 34.55], [5.24, 1.76, 34.55], [3.73, 0.77, 33.96], [0.9, 7.11, 33.5], [2.43, 8.11, 32.96], [5.04, 8.11, 32.95], [3.73, 7.39, 32.33], [3.73, 1.64, 32.23], [0.91, 1.79, 32.08], [2.27, 0.68, 31.42], [5.2, 0.67, 31.41], [3.73, 8.19, 30.8], [0.92, 8.26, 30.65], [0.89, 2.51, 30.65], [2.23, 1.9, 29.89], [5.26, 1.85, 29.94], [3.79, 2.6, 29.55], [0.9, 4.64, 47.0], [2.4, 3.9, 47.05], [5.06, 3.9, 47.05], [3.73, 4.62, 46.54], [3.73, 6.08, 46.2], [0.9, 6.07, 46.09], [2.4, 7.04, 45.48], [5.06, 7.04, 45.48], [3.73, 3.9, 44.83], [0.9, 3.77, 44.69], [0.9, 5.28, 44.48], [2.2, 6.0, 43.91], [5.27, 6.0, 43.9], [3.73, 5.0, 43.36], [0.9, 2.9, 42.91], [2.41, 3.88, 42.31], [5.05, 3.88, 42.31], [3.74, 3.15, 41.65], [3.73, 5.87, 41.63], [0.91, 6.07, 41.42], [2.32, 4.98, 40.78], [5.15, 4.98, 40.78], [3.73, 3.88, 40.15], [0.9, 4.08, 39.93], [0.89, 6.8, 39.91], [2.22, 6.07, 39.25], [5.25, 6.08, 39.25], [3.73, 7.06, 38.65], [0.9, 4.94, 38.22], [2.42, 3.95, 37.61], [5.05, 3.95, 37.61], [3.72, 4.67, 36.95], [3.73, 6.2, 36.94], [0.89, 6.0, 36.72], [2.32, 7.1, 36.08], [5.14, 7.1, 36.08], [3.73, 3.95, 35.45], [0.9, 3.75, 35.23], [0.91, 5.28, 35.21], [2.21, 6.0, 34.55], [5.24, 6.0, 34.55], [3.73, 5.01, 33.93], [0.9, 2.9, 33.53], [2.42, 3.88, 32.9], [5.04, 3.88, 32.89], [3.73, 3.16, 32.3], [3.73, 5.88, 32.19], [0.89, 6.04, 31.98], [2.27, 4.97, 31.32], [5.17, 4.98, 31.31], [3.73, 3.94, 30.68], [0.89, 4.02, 30.55], [0.89, 6.78, 30.36], [2.24, 6.09, 29.78], [5.17, 6.13, 29.75], [3.69, 7.01, 29.54]], "largest_force_eV_per_A": 0.035}, "run_times": ["structure search with the learned potential PET-MAD and D3 (182 atoms): 575 s on 16 vCPUs (AMD EPYC).", "r²SCAN+rVV10 potentials and edges of a bulk crystal in our DFT code, 2 runs (20 to 28 atoms): 4 to 25 s each on 16 vCPUs (AMD EPYC, Intel Xeon).", "HSE06 band edges of a bulk crystal in our DFT code (20 atoms): 13 s on 60 vCPUs (AMD EPYC).", "HSE06 band edges of a bulk crystal in our DFT code (28 atoms): 11 s on 16 vCPUs (AMD EPYC).", "r²SCAN+rVV10 relaxation of a slab in our DFT code, 3 runs (70 to 182 atoms): 70 to 440 s each on 16 vCPUs (Intel Xeon).", "r²SCAN+rVV10 single point of a slab in our DFT code, 3 runs (70 to 182 atoms): 75 to 279 s each on 16 vCPUs (Intel Xeon)."]}